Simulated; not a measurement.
{"series": "Wet etching by HF with HCl, with 3 further water molecules: Si–OSiH₃, with OH or F on the centre", "what_changes": "the number of F groups on the centre", "about": "These values are gathered from the members' own records, and the series may have further members that aren't given here. A pair of members is compared in the methods that have both. The methods disagree on it if two put it in opposite orders, each by more than any stated margin, and it's otherwise too close to tell if one is within that margin. Signs are counted likewise. A percentage is null where the mean size is within the margin. Agreement between methods doesn't show that they're right.", "quantities": [{"quantity": "the free-energy barrier at 25 °C, in kJ/mol, as the largest rise from the separate reactants, their complex or an intermediate", "methods_and_checks": ["Each cluster is a free molecule, whose name gives the bond that breaks after a dash, or as atoms 1 and 2 of its SMILES, and one step's rate isn't a film's etch rate. The functionals' values are def2-TZVPD single points by PySCF 2.15.1, in SMD water unless another continuum is named, on B3LYP-D4's structures, which a learned potential proposed, and with B3LYP-D4's vibrations. Any CCSD(T) is Psi4 1.11's DLPNO, with MP2's correction to the basis limit and ωB97M-V's solvation. The separate reactants are the cluster alone, and the etchant with its waters, each at 1 mol/L but for water, which is pure. Every method's barrier is along the path whose top is the lowest found by ωB97M-V, though it may start from a minimum beside that path, and every method's highest free energy is on that same path, which needn't be the lowest by the other methods. These calculations missed their check against measurements. ωB97M-V's barriers are 13 kJ/mol (17%) off on average for molecules in water, and order 49 of 53 clearly different pairs rightly, but its differences are about as far off as the measured ones are large. Against films' etch rates it's 27 kJ/mol (30%) off for Si, Ge and their compounds, and 44 (54%) too low for metals' oxides. It orders only 24 of 35 clear pairs of films rightly, and wrongly makes nitride faster than silica in dilute HF, and Ge slower than Si in H₂O₂.", "The etchant's parts start together, and the cost of bringing them together from a dilute bath is left out."], "members": [{"member": "Si(OH)₃–OSiH₃", "note": "Associative. Its zero leaves out the coming together of Cl⁻, H₃O⁺ and HF from a dilute bath, whose free energy is +45 kJ/mol by ωB97M-V at 1 mol/L, from three waters round each.", "ωB97M-V": 57.0, "PBE0-D3(BJ)": 60.2, "r²SCAN-D4": 54.0, "LC-ωPBE-D3(BJ)": 61.8, "CCSD(T)": 61.8, "ωB97M-V in C-PCM": 63.8}, {"member": "Si(OH)₂F–OSiH₃", "note": "Associative. Its zero leaves out the coming together of Cl⁻, H₃O⁺ and HF from a dilute bath, whose free energy is +45 kJ/mol by ωB97M-V at 1 mol/L, from three waters round each.", "ωB97M-V": 44.6, "PBE0-D3(BJ)": 48.9, "r²SCAN-D4": 42.1, "LC-ωPBE-D3(BJ)": 50.6, "CCSD(T)": 49.4, "ωB97M-V in C-PCM": 51.3}, {"member": "Si(OH)F₂–OSiH₃", "note": "Associative. Its zero leaves out the coming together of Cl⁻, H₃O⁺ and HF from a dilute bath, whose free energy is +45 kJ/mol by ωB97M-V at 1 mol/L, from three waters round each.", "ωB97M-V": 45.3, "PBE0-D3(BJ)": 51.3, "r²SCAN-D4": 42.3, "LC-ωPBE-D3(BJ)": 52.7, "CCSD(T)": 50.3, "ωB97M-V in C-PCM": 53.2}, {"member": "SiF₃–OSiH₃", "note": "Associative. Its zero leaves out the coming together of Cl⁻, H₃O⁺ and HF from a dilute bath, whose free energy is +45 kJ/mol by ωB97M-V at 1 mol/L, from three waters round each.", "ωB97M-V": 39.9, "PBE0-D3(BJ)": 47.9, "r²SCAN-D4": 40.2, "LC-ωPBE-D3(BJ)": 44.6, "CCSD(T)": 44.2}]}, {"quantity": "the path's highest free energy above the separate reactants at 25 °C, in kJ/mol", "methods_and_checks": ["Each cluster is a free molecule, whose name gives the bond that breaks after a dash, or as atoms 1 and 2 of its SMILES, and one step's rate isn't a film's etch rate. The functionals' values are def2-TZVPD single points by PySCF 2.15.1, in SMD water unless another continuum is named, on B3LYP-D4's structures, which a learned potential proposed, and with B3LYP-D4's vibrations. Any CCSD(T) is Psi4 1.11's DLPNO, with MP2's correction to the basis limit and ωB97M-V's solvation. The separate reactants are the cluster alone, and the etchant with its waters, each at 1 mol/L but for water, which is pure. Every method's barrier is along the path whose top is the lowest found by ωB97M-V, though it may start from a minimum beside that path, and every method's highest free energy is on that same path, which needn't be the lowest by the other methods. These calculations missed their check against measurements. ωB97M-V's barriers are 13 kJ/mol (17%) off on average for molecules in water, and order 49 of 53 clearly different pairs rightly, but its differences are about as far off as the measured ones are large. Against films' etch rates it's 27 kJ/mol (30%) off for Si, Ge and their compounds, and 44 (54%) too low for metals' oxides. It orders only 24 of 35 clear pairs of films rightly, and wrongly makes nitride faster than silica in dilute HF, and Ge slower than Si in H₂O₂.", "The etchant's parts start together, and the cost of bringing them together from a dilute bath is left out."], "members": [{"member": "Si(OH)₃–OSiH₃", "ωB97M-V": 57.0, "PBE0-D3(BJ)": 60.2, "r²SCAN-D4": 54.0, "LC-ωPBE-D3(BJ)": 61.8, "CCSD(T)": 61.8, "ωB97M-V in C-PCM": 63.8}, {"member": "Si(OH)₂F–OSiH₃", "ωB97M-V": 44.6, "PBE0-D3(BJ)": 48.9, "r²SCAN-D4": 42.1, "LC-ωPBE-D3(BJ)": 50.6, "CCSD(T)": 49.4, "ωB97M-V in C-PCM": 51.3}, {"member": "Si(OH)F₂–OSiH₃", "ωB97M-V": 45.3, "PBE0-D3(BJ)": 51.3, "r²SCAN-D4": 42.3, "LC-ωPBE-D3(BJ)": 52.7, "CCSD(T)": 50.3, "ωB97M-V in C-PCM": 53.2}, {"member": "SiF₃–OSiH₃", "ωB97M-V": 39.9, "PBE0-D3(BJ)": 47.9, "r²SCAN-D4": 40.2, "LC-ωPBE-D3(BJ)": 44.6, "CCSD(T)": 44.2}]}]}